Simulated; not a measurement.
{"series": "Thermal ALD from Ti(N(CH3)2)3Cp and AlH(CH3)2", "what_changes": "the film or its face", "about": "These values are gathered from the members' own records, and the series may have further members that aren't given here. A pair of members is compared in the methods that have both. The methods disagree on it if two put it in opposite orders, each by more than any stated margin, and it's otherwise too close to tell if one is within that margin. Signs are counted likewise. A percentage is null where the mean size is within the margin. Agreement between methods doesn't show that they're right.", "quantities": [{"quantity": "the lowest temperature at which one dose of the precursor by itself leaves a C atom a nm² in broken ligands, in K", "methods_and_checks": ["Our own mean-field simulations of thermal ALD on one face of the film, every 25 °C from 50 to 650 °C, with rate constants from plane-wave DFT: rev-vdW-DF2's structures and vibrations, and each functional's single points. Doses are 10 Pa of the precursor for 2 s and 100 Pa of each co-reactant for 10 s. optB88-vdW is close kin to rev-vdW-DF2, and RPBE has no dispersion, which can give a molecule a false barrier to landing. The model has only the film's own surface and buries free carbon only where a quantity says so, so it can miss the decomposition that ends a real window. It assumes that by-products never return, so that an uphill cycle can run, that a dose of Si or B limits itself, and that just one layer of a compound film can react in a cycle, and mixes freely. It also assumes that H and a co-reactant's own species don't crowd the precursor's, though in DFT's layers they do. Many windows rest on that, so a note gives rev-vdW-DF2's value with shared crowding where it differs. Each cycle has its own list of steps, whose choice can change a carbon-bearing precursor's growth hundreds of times, and decide whether there is any. A full layer can jam, since a step's products need their whole size in it, which can give a false lack of growth. Growth can be very sensitive to those sizes: making one residue 7% smaller cut one cycle's a hundredfold, and giving fragments that differ only in H their own sizes, in place of one, moved some onsets by over 200 K, in several functionals alike. Growth counts as the film's where it's near its composition, the precursor doesn't go on depositing with its residues, and no one foreign solid stays favoured, with over one atom a nm² of its foreign elements on the face, through all the doses (in unlimited growth, the precursor's) of the last cycle, or of most of the last ones where they swing. One usually is after some dose, so a real film may be impure. Growth doesn't count as self-limited where a longer dose of the precursor, or of a co-reactant with Al or Zn, was found to raise the deposit steeply, to several layers. All four functionals put every checked deposition from a halide, a carbonyl or RuO4 too far uphill, by about half of its enthalpy's mean size, so a lack of growth, or etching, may be false even where they agree. This model missed our pass mark against published processes (70% of each outcome right, and temperatures within 50 K, better than guessing their median and 75% in order). So did an earlier version, whose cases guided its changes. It ran at its own doses, on flat faces, and is fitted to no case, but wasn't built blind to any. Growth counted, self-limited or not, at any temperature that the paper tried, unless one foreign solid stayed favoured. The figures are rev-vdW-DF2's. Its new cases are too few for a pass. Of 6 processes that grew the metal, it grew it in 3, but all of those are just old cases with one more dose. In 6 that grew an oxide or a nitride, it grew no metal, but nothing else either. For 7 precursors, its temperatures of decomposition were a mean 219 K from the published ones (42% of the absolute temperature; +162 K with its sign), or 120 K (23%; +40 K) if their carbon can become graphite, against 85 K for guessing their median. Many of the published ones are only upper bounds, and one is disputed. On the old cases, which are no test of the changes, it grew the metal in 19 of the 24 that did (RPBE in 4, and rev-vdW-DF2 in 2 if every adsorbate crowds every other), and wrongly in 3 of the 11 that didn't. It was off by 78 K (16%; +58 K) in 18 lowest reported temperatures of growth, against 47 K for guessing, and by 267 K (50%; +255 K) in 8 of decomposition, or 126 K (24%; +37 K) with graphite, against 86 K. Temperatures outside 50 to 650 °C count as those ends, and without graphite 9 of the 15 precursors didn't decompose below 650 °C. Most of the processes that grew the metal burn the ligands of Ru, Rh or Ir, and none confirms the model's growth from a chloride, or of a silicide or an aluminide. The model also missed our pass mark on published processes for Co, Cu, Ni, Pt, W and four nitrides, with no silicide or aluminide among them. They were listed beforehand, but the model was then changed after runs on closely related cycles, and a few weren't calculated. In rev-vdW-DF2 it grew the metal in 13 of 15 that did (7 if every adsorbate crowds every other, and 4 in RPBE), though two of those were only a Cu precursor's own decomposition. The count stayed at 13 until more of nitrogen's steps were added, which made it 14, but that came after these results had been seen, so the gain is no test. It grew the metal in just 2 of 12 more that had been set aside as poorer tests. It grew a conducting nitride in 2 of 10 that did, and only from 450 °C. Of 28 that gave an oxide, another nitride or nothing, it wrongly grew the conductor in 11 (4 with that crowding), and nothing in 14. With O₂ or O₃ as the only co-reactant, all 12 processes of Co, Cu, Ni and W really gave oxides, but it gave the metal in 7. It was off by a mean 122 K (23% of the absolute temperature; +89 K with its sign) in 11 lowest reported temperatures of growth, most of all on the nitrides, against 79 K for guessing their median. In 11 temperatures of decomposition, many only bounds and none on Cu or Ni, it was off by 264 K (51%; +264 K), or 135 K (26%; +84 K) with graphite, against 66 K. Those figures count as 650 °C the 2 that didn't grow below that, and the 7 that didn't decompose (1 with graphite)."], "members": [{"member": "Al₃Ti(110)", "note": "None up to 923 K in RPBE. The precursor's carbon has no sink in the model's main runs, so any that stays shuts the face, and limits the growth by assumption. A lack of deposition by the precursor alone, or a window's upper end, is therefore no sign that it's stable. In the other limit, if its carbon can also become graphite with no barrier, which may be too easy, the precursor alone still stops up to 650 °C in rev-vdW-DF2. Other residues, or fragments that don't reach bare C, can still shut the face, so that is no sign of stability either.", "rev-vdW-DF2": 398.0, "r²SCAN+rVV10": 423.0, "optB88-vdW": 423.0}, {"member": "γ-TiAl(110)", "note": "None up to 923 K in RPBE. Perhaps lower in rev-vdW-DF2 and r²SCAN+rVV10. With shared crowding, 348 K. The precursor's carbon has no sink in the model's main runs, so any that stays shuts the face, and limits the growth by assumption. A lack of deposition by the precursor alone, or a window's upper end, is therefore no sign that it's stable. In the other limit, if its carbon can also become graphite with no barrier, which may be too easy, the precursor alone still stops up to 650 °C in rev-vdW-DF2. Other residues, or fragments that don't reach bare C, can still shut the face, so that is no sign of stability either. Near or below the simulated amounts of C*, DFT's layers rebuild the face or react, so their saturation is unsure, and a real face may go on reacting.", "rev-vdW-DF2": 323.0, "r²SCAN+rVV10": 323.0, "optB88-vdW": 348.0}], "agreement": {"margin": 25.0, "all methods": {"on_each_member's_sign": {"agree": 2, "disagree": 0}, "on_each_pair's_order": {"agree": 1, "disagree": 0}}, "r²SCAN+rVV10 against rev-vdW-DF2": {"on_each_member's_sign": {"agree": 2, "disagree": 0}, "on_each_pair's_order": {"agree": 1, "disagree": 0}, "mean_difference": 12.5, "mean_absolute_difference_as_percent_of_the_mean_size": 3.5, "mean_absolute_difference_in_changes_between_members_as_percent_of_their_mean_size": 33.3}, "optB88-vdW against rev-vdW-DF2": {"on_each_member's_sign": {"agree": 2, "disagree": 0}, "on_each_pair's_order": {"agree": 1, "disagree": 0}, "mean_difference": 25.0, "mean_absolute_difference_as_percent_of_the_mean_size": 6.9, "mean_absolute_difference_in_changes_between_members_as_percent_of_their_mean_size": 0.0}}}, {"quantity": "the width of the film's window of self-limited growth up to 400 °C, in K (25 for each temperature in it)", "methods_and_checks": ["Our own mean-field simulations of thermal ALD on one face of the film, every 25 °C from 50 to 650 °C, with rate constants from plane-wave DFT: rev-vdW-DF2's structures and vibrations, and each functional's single points. Doses are 10 Pa of the precursor for 2 s and 100 Pa of each co-reactant for 10 s. optB88-vdW is close kin to rev-vdW-DF2, and RPBE has no dispersion, which can give a molecule a false barrier to landing. The model has only the film's own surface and buries free carbon only where a quantity says so, so it can miss the decomposition that ends a real window. It assumes that by-products never return, so that an uphill cycle can run, that a dose of Si or B limits itself, and that just one layer of a compound film can react in a cycle, and mixes freely. It also assumes that H and a co-reactant's own species don't crowd the precursor's, though in DFT's layers they do. Many windows rest on that, so a note gives rev-vdW-DF2's value with shared crowding where it differs. Each cycle has its own list of steps, whose choice can change a carbon-bearing precursor's growth hundreds of times, and decide whether there is any. A full layer can jam, since a step's products need their whole size in it, which can give a false lack of growth. Growth can be very sensitive to those sizes: making one residue 7% smaller cut one cycle's a hundredfold, and giving fragments that differ only in H their own sizes, in place of one, moved some onsets by over 200 K, in several functionals alike. Growth counts as the film's where it's near its composition, the precursor doesn't go on depositing with its residues, and no one foreign solid stays favoured, with over one atom a nm² of its foreign elements on the face, through all the doses (in unlimited growth, the precursor's) of the last cycle, or of most of the last ones where they swing. One usually is after some dose, so a real film may be impure. Growth doesn't count as self-limited where a longer dose of the precursor, or of a co-reactant with Al or Zn, was found to raise the deposit steeply, to several layers. All four functionals put every checked deposition from a halide, a carbonyl or RuO4 too far uphill, by about half of its enthalpy's mean size, so a lack of growth, or etching, may be false even where they agree. This model missed our pass mark against published processes (70% of each outcome right, and temperatures within 50 K, better than guessing their median and 75% in order). So did an earlier version, whose cases guided its changes. It ran at its own doses, on flat faces, and is fitted to no case, but wasn't built blind to any. Growth counted, self-limited or not, at any temperature that the paper tried, unless one foreign solid stayed favoured. The figures are rev-vdW-DF2's. Its new cases are too few for a pass. Of 6 processes that grew the metal, it grew it in 3, but all of those are just old cases with one more dose. In 6 that grew an oxide or a nitride, it grew no metal, but nothing else either. For 7 precursors, its temperatures of decomposition were a mean 219 K from the published ones (42% of the absolute temperature; +162 K with its sign), or 120 K (23%; +40 K) if their carbon can become graphite, against 85 K for guessing their median. Many of the published ones are only upper bounds, and one is disputed. On the old cases, which are no test of the changes, it grew the metal in 19 of the 24 that did (RPBE in 4, and rev-vdW-DF2 in 2 if every adsorbate crowds every other), and wrongly in 3 of the 11 that didn't. It was off by 78 K (16%; +58 K) in 18 lowest reported temperatures of growth, against 47 K for guessing, and by 267 K (50%; +255 K) in 8 of decomposition, or 126 K (24%; +37 K) with graphite, against 86 K. Temperatures outside 50 to 650 °C count as those ends, and without graphite 9 of the 15 precursors didn't decompose below 650 °C. Most of the processes that grew the metal burn the ligands of Ru, Rh or Ir, and none confirms the model's growth from a chloride, or of a silicide or an aluminide. The model also missed our pass mark on published processes for Co, Cu, Ni, Pt, W and four nitrides, with no silicide or aluminide among them. They were listed beforehand, but the model was then changed after runs on closely related cycles, and a few weren't calculated. In rev-vdW-DF2 it grew the metal in 13 of 15 that did (7 if every adsorbate crowds every other, and 4 in RPBE), though two of those were only a Cu precursor's own decomposition. The count stayed at 13 until more of nitrogen's steps were added, which made it 14, but that came after these results had been seen, so the gain is no test. It grew the metal in just 2 of 12 more that had been set aside as poorer tests. It grew a conducting nitride in 2 of 10 that did, and only from 450 °C. Of 28 that gave an oxide, another nitride or nothing, it wrongly grew the conductor in 11 (4 with that crowding), and nothing in 14. With O₂ or O₃ as the only co-reactant, all 12 processes of Co, Cu, Ni and W really gave oxides, but it gave the metal in 7. It was off by a mean 122 K (23% of the absolute temperature; +89 K with its sign) in 11 lowest reported temperatures of growth, most of all on the nitrides, against 79 K for guessing their median. In 11 temperatures of decomposition, many only bounds and none on Cu or Ni, it was off by 264 K (51%; +264 K), or 135 K (26%; +84 K) with graphite, against 66 K. Those figures count as 650 °C the 2 that didn't grow below that, and the 7 that didn't decompose (1 with graphite)."], "members": [{"member": "Al₃Ti(110)", "note": "The precursor's carbon has no sink in the model's main runs, so any that stays shuts the face, and limits the growth by assumption. A lack of deposition by the precursor alone, or a window's upper end, is therefore no sign that it's stable. In the other limit, if its carbon can also become graphite with no barrier, which may be too easy, the precursor alone still stops up to 650 °C in rev-vdW-DF2. Other residues, or fragments that don't reach bare C, can still shut the face, so that is no sign of stability either.", "rev-vdW-DF2": 0.0, "r²SCAN+rVV10": 0.0, "optB88-vdW": 0.0, "RPBE": 0.0}, {"member": "γ-TiAl(110)", "note": "The precursor's carbon has no sink in the model's main runs, so any that stays shuts the face, and limits the growth by assumption. A lack of deposition by the precursor alone, or a window's upper end, is therefore no sign that it's stable. In the other limit, if its carbon can also become graphite with no barrier, which may be too easy, the precursor alone still stops up to 650 °C in rev-vdW-DF2. Other residues, or fragments that don't reach bare C, can still shut the face, so that is no sign of stability either. Near or below the simulated amounts of C*, DFT's layers rebuild the face or react, so their saturation is unsure, and a real face may go on reacting.", "rev-vdW-DF2": 0.0, "r²SCAN+rVV10": 0.0, "optB88-vdW": 0.0, "RPBE": 0.0}], "agreement": {"margin": 25.0, "all methods but RPBE": {"on_each_member's_sign": {"agree": 0, "disagree": 0, "too_close_to_tell": 2}, "on_each_pair's_order": {"agree": 0, "disagree": 0, "too_close_to_tell": 1}}, "all methods": {"on_each_member's_sign": {"agree": 0, "disagree": 0, "too_close_to_tell": 2}, "on_each_pair's_order": {"agree": 0, "disagree": 0, "too_close_to_tell": 1}}, "r²SCAN+rVV10 against rev-vdW-DF2": {"on_each_member's_sign": {"agree": 0, "disagree": 0, "too_close_to_tell": 2}, "on_each_pair's_order": {"agree": 0, "disagree": 0, "too_close_to_tell": 1}, "mean_difference": 0.0, "mean_absolute_difference_as_percent_of_the_mean_size": null, "mean_absolute_difference_in_changes_between_members_as_percent_of_their_mean_size": null}, "optB88-vdW against rev-vdW-DF2": {"on_each_member's_sign": {"agree": 0, "disagree": 0, "too_close_to_tell": 2}, "on_each_pair's_order": {"agree": 0, "disagree": 0, "too_close_to_tell": 1}, "mean_difference": 0.0, "mean_absolute_difference_as_percent_of_the_mean_size": null, "mean_absolute_difference_in_changes_between_members_as_percent_of_their_mean_size": null}, "RPBE against rev-vdW-DF2": {"on_each_member's_sign": {"agree": 0, "disagree": 0, "too_close_to_tell": 2}, "on_each_pair's_order": {"agree": 0, "disagree": 0, "too_close_to_tell": 1}, "mean_difference": 0.0, "mean_absolute_difference_as_percent_of_the_mean_size": null, "mean_absolute_difference_in_changes_between_members_as_percent_of_their_mean_size": null}}}]}